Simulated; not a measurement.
{"material": "F-43m BP(110) on Fd-3m Ag₂MoO₄(110)", "family": "junctions of semiconductors and insulators", "design": {"substrate": "Ag2MoO4", "film": "BP", "fit": 1}, "method": "One abrupt interface between two stoichiometric slabs in vacuum, at 0 K, with the film strained to the substrate. Indices are on the axes of each space group's standard setting. Each crystal was relaxed beforehand in r²SCAN+rVV10 in VASP. The learned potential PET-MAD ranked its faces and endings, and with D3 chose the arrangement, and but for magnetic metals and some other magnets set the film's thinning and inner displacements and each slab's far face, which DFT holds as they are. r²SCAN+rVV10 in our DFT code (PAW, 480 eV, dipole correction) relaxed up to 6 Å on each side of the interface, and the same atoms of each slab alone, for up to three pairs of endings. The values are those of the pair with the highest work of separation less the cost of its two cuts, which is the potential's less what the bare slabs gain in DFT. Band edges are those of the unstrained bulk crystals in HSE06, plus any spin–orbit shift from r²SCAN in VASP, lined up by the atoms' potentials in each slab's middle, and followed to the interface along any field there.", "check_against_measurements": {"summary": "The valence offsets were compared with published measurements on 103 pairs, whatever face was measured, and the conduction offsets on 40, many of them derived from measured gaps. They were 0.91 and 0.93 eV off (root mean square). Half of the valence offsets were within 0.38 eV, but 19 missed by over 1 eV, and the worst by 3.9 eV. Sorted afterwards, those with a face that is said to be made neutral by a partly filled plane, or with a warning of a field, did no better than predicting no change, and those with a gap of over 6 eV were about 1.2 eV off. The work and the dipole are unchecked. About a fifth of the library was added after this comparison: most of its magnets, ordered alloys and semimetals, every crystal of over 24 atoms, and those with Pr, Nd or a noble gas.", "properties": {"valence offset": {"bar": "missed, with a mean error in a change of 0.92 eV, against a bar of 0.35 and 1.76 for predicting no change", "least_change_taken_as_resolved": "0.95 eV"}, "conduction offset": {"bar": "missed, with a mean error in a change of 0.70 eV, against a bar of 0.35 and 1.42 for predicting no change", "least_change_taken_as_resolved": "0.95 eV"}}}, "known_limit": "Our DFT code often warns that a k-mesh, which is shifted off Γ, lacks the crystal's symmetry. For 107 bulk crystals with that warning, the HSE06 gaps were within 0.1 eV of VASP's. Its effect on the slabs is untested.", "warnings": ["Nothing tests how far the two crystals would react in time, or whether this interface could be grown. Other faces, endings or oxygen contents can give very different values."], "caution": "Some of these results are doubtful; see the notes after them.", "substrate": {"formula": "Ag2MoO4", "space_group": "Fd-3m", "lattice_lengths_A": [9.24, 9.24, 9.24], "face": "(110)", "cells_in_the_ending": 1, "outer_planes_before_relaxing": "AgO₂, Ag₂Mo₂O₄ at 1.6 Å (the cut goes through a plane of Ag₂O₄, and leaves it partly filled, with AgO₂)", "on_the_relaxed_bare_face": "each element's outermost atom lies at a depth of 0.0 Å for O, 0.3 Å for Ag and 1.2 Å for Mo", "hse06_gap_eV": 3.5, "r2scan_rvv10_gap_without_spin_orbit_coupling_eV": 2.34, "spin_orbit_coupling_included": true, "bare_ionisation_energy_eV": 6.98, "bare_electron_affinity_eV": 3.49}, "film": {"formula": "BP", "space_group": "F-43m", "lattice_lengths_A": [4.527, 4.527, 4.527], "face": "(110)", "cells_in_the_ending": 1, "outer_planes_before_relaxing": "BP, BP at 1.6 Å", "on_the_relaxed_bare_face": "each element's outermost atom lies at a depth of 0.0 Å for P and 0.5 Å for B", "note": "The lattice lengths are the unstrained crystal's, and the bare levels the strained film's.", "hse06_gap_eV": 1.95, "r2scan_rvv10_gap_without_spin_orbit_coupling_eV": 1.38, "spin_orbit_coupling_included": false, "bare_ionisation_energy_eV": 6.26, "bare_electron_affinity_eV": 4.31}, "fit": "4 cells of BP(110) on 1 of Ag₂MoO₄(110), with [1-10] along [1-10], in 60.4 Å² and 196 atoms; the film is strained by +2.1% and +2.1% in the plane and −0.5% along its normal", "values": {"valence_offset_eV": 1.21, "conduction_offset_eV": -0.34, "work_of_separation_J_per_m2": 1.59, "shortest_distance_across_A": 1.44, "interface_dipole_eV": 0.49, "alignment": "straddling (type I), with the lower conduction edge in BP and the higher valence edge in BP"}, "standard_errors": {}, "definitions": {"valence_offset_eV": "The film's valence edge less the substrate's.", "conduction_offset_eV": "The film's conduction edge less the substrate's.", "work_of_separation_J_per_m2": "The energy to part the interface into two relaxed slabs, with the film still strained.", "shortest_distance_across_A": "The shortest distance between an atom of the substrate and one of the film.", "interface_dipole_eV": "How far joining raises the film's levels against the substrate's, from where a common vacuum level puts them."}, "search": ["the learned potential PET-MAD, with D3's dispersion, relaxed 32 placings, and has a work of separation of 1.52 J/m² for this one", "Ag₂MoO₄ ends, before relaxing and in one cell of its face, in AgO₂, Ag₂Mo₂O₄ at 1.6 Å (the cut goes through a plane of Ag₂O₄, and leaves it partly filled, with AgO₂)", "BP ends, before relaxing and in one cell of its face, in BP, BP at 1.6 Å"], "other_endings": [], "bonding": "shortest distance across 1.44 Å (B–O, the film's atom first); contacts within 1.17 times their covalent radii and 0.7 Å of both atoms' shortest: B–O 3.3 per nm² at 1.44–1.45 Å, B–Ag 1.7 per nm² at 2.28 Å, P–Ag 6.6 per nm² at 2.45–2.73 Å", "structure": {"cell_A": [[6.534, 0.0, 0.0], [0.0, 9.24, 0.0], [0.0, 0.0, 56.0]], "symbols": "Ag O O Ag Ag Mo Mo O O O O O O Ag Ag O O Ag Ag Mo Mo O O O O O O Ag Ag O O Ag Ag Mo Mo O O O O O O Ag Ag O O Ag Ag Mo Mo O O O O O O Ag Ag O O Ag Ag Mo Mo O O O O O O Ag Ag O O Ag Ag Mo Mo O O O O O O Ag B P B P B P B P B P B P B P B P B P B P B P B P B P B P B P B P B P B P B P B P B P B P B P B P B P B P B P B P B P B P B P B P B P B P B P B P B P B P B P B P B P B P B P B P B P B P B P B P B P B P B P B P B P B P B P B P", "substrate_atoms": 84, "positions_from_the_learned_potential_A": [[0.5, 8.7, 7.66], [3.54, 0.6, 7.33], [6.44, 1.49, 7.37], [4.96, 5.6, 8.85], [1.75, 5.44, 8.77], [3.47, 8.62, 8.51], [6.42, 2.38, 8.87], [1.38, 3.34, 9.01], [2.17, 7.41, 8.05], [4.99, 3.45, 8.9], [5.07, 7.75, 8.56], [6.35, 1.23, 10.25], [3.14, 0.17, 10.06], [3.24, 3.16, 10.46], [0.04, 8.08, 10.52], [0.1, 5.69, 10.69], [3.3, 6.02, 10.65], [1.7, 1.15, 11.94], [4.73, 1.18, 12.01], [0.03, 4.61, 12.09], [3.27, 6.99, 12.12], [4.72, 8.01, 12.17], [5.08, 3.62, 12.02], [1.79, 7.99, 12.16], [1.45, 3.54, 12.09], [3.27, 5.9, 13.53], [0.0, 5.65, 13.53], [0.0, 8.08, 13.71], [3.27, 3.46, 13.71], [3.27, 1.03, 13.89], [0.0, 1.28, 13.89], [4.9, 5.77, 15.34], [1.63, 5.77, 15.34], [3.27, 0.0, 15.34], [0.0, 2.31, 15.34], [1.45, 3.34, 15.34], [1.81, 8.21, 15.34], [5.08, 3.34, 15.34], [4.72, 8.21, 15.34], [0.0, 1.28, 16.8], [3.27, 1.03, 16.8], [3.27, 3.46, 16.98], [0.0, 8.08, 16.98], [0.0, 5.65, 17.16], [3.27, 5.9, 17.16], [1.63, 1.16, 18.61], [4.9, 1.16, 18.61], [0.0, 4.62, 18.61], [3.27, 6.93, 18.61], [4.72, 7.96, 18.61], [5.08, 3.59, 18.61], [1.81, 7.96, 18.61], [1.45, 3.59, 18.61], [3.27, 5.9, 20.06], [0.0, 5.65, 20.06], [0.0, 8.08, 20.24], [3.27, 3.46, 20.24], [3.27, 1.03, 20.42], [0.0, 1.28, 20.42], [4.76, 5.69, 21.81], [1.82, 5.59, 21.79], [3.3, 9.21, 21.84], [6.5, 2.18, 21.95], [1.46, 3.15, 21.97], [1.9, 8.12, 21.79], [5.08, 3.24, 21.99], [4.75, 8.24, 21.65], [6.43, 1.05, 23.34], [3.31, 0.92, 23.37], [3.15, 3.13, 23.73], [0.08, 8.01, 23.44], [0.03, 5.62, 23.24], [2.32, 5.18, 24.29], [2.74, 0.65, 25.53], [5.91, 0.73, 25.48], [6.5, 4.88, 24.86], [3.16, 6.58, 25.01], [4.46, 7.2, 24.05], [4.74, 4.65, 25.04], [1.96, 7.86, 24.88], [0.56, 3.27, 24.91], [3.72, 6.56, 26.76], [0.47, 5.99, 26.31], [4.02, 2.9, 26.47], [2.17, 3.22, 48.22], [0.54, 2.29, 48.67], [0.54, 1.14, 46.99], [2.17, 4.65, 46.98], [2.17, 3.44, 45.38], [0.54, 2.3, 45.38], [0.54, 1.14, 43.79], [2.17, 4.61, 43.79], [2.17, 3.45, 42.2], [0.54, 2.3, 42.2], [0.54, 1.14, 40.6], [2.17, 4.61, 40.6], [2.17, 3.45, 39.01], [0.54, 2.3, 39.01], [0.54, 1.14, 37.42], [2.17, 4.61, 37.42], [2.17, 3.45, 35.83], [0.54, 2.3, 35.83], [0.54, 1.14, 34.23], [2.17, 4.61, 34.23], [2.17, 3.45, 32.65], [0.54, 2.3, 32.64], [0.54, 1.12, 31.06], [2.17, 4.64, 31.08], [2.19, 3.46, 29.53], [0.53, 2.39, 29.53], [0.53, 1.05, 28.21], [2.21, 4.44, 27.89], [2.17, 7.84, 48.22], [0.54, 6.91, 48.67], [0.54, 5.76, 46.99], [2.17, 0.03, 46.98], [2.17, 8.06, 45.38], [0.54, 6.92, 45.38], [0.54, 5.76, 43.79], [2.17, 9.23, 43.79], [2.17, 8.07, 42.2], [0.54, 6.92, 42.2], [0.54, 5.76, 40.6], [2.17, 9.23, 40.6], [2.17, 8.07, 39.01], [0.54, 6.92, 39.01], [0.54, 5.76, 37.42], [2.17, 9.23, 37.42], [2.17, 8.07, 35.83], [0.54, 6.92, 35.83], [0.54, 5.76, 34.23], [2.17, 9.23, 34.23], [2.17, 8.07, 32.64], [0.54, 6.93, 32.62], [0.54, 5.78, 31.0], [2.16, 9.2, 31.02], [2.17, 8.03, 29.39], [0.54, 6.88, 29.29], [0.53, 5.5, 27.69], [2.19, 0.16, 27.9], [5.44, 3.22, 48.22], [3.81, 2.29, 48.67], [3.8, 1.14, 46.99], [5.44, 4.65, 46.98], [5.44, 3.44, 45.38], [3.8, 2.3, 45.38], [3.8, 1.14, 43.79], [5.44, 4.61, 43.79], [5.44, 3.45, 42.2], [3.8, 2.3, 42.2], [3.8, 1.14, 40.6], [5.44, 4.61, 40.6], [5.44, 3.45, 39.01], [3.8, 2.3, 39.01], [3.8, 1.14, 37.42], [5.44, 4.61, 37.42], [5.44, 3.45, 35.83], [3.8, 2.3, 35.83], [3.8, 1.14, 34.23], [5.44, 4.61, 34.23], [5.44, 3.45, 32.66], [3.8, 2.29, 32.64], [3.8, 1.1, 31.07], [5.44, 4.65, 31.1], [5.41, 3.47, 29.58], [3.8, 2.34, 29.56], [3.82, 1.22, 28.03], [5.37, 4.5, 27.98], [5.44, 7.84, 48.22], [3.81, 6.91, 48.67], [3.8, 5.76, 46.99], [5.44, 0.03, 46.98], [5.44, 8.06, 45.38], [3.8, 6.92, 45.38], [3.8, 5.76, 43.79], [5.44, 9.23, 43.79], [5.44, 8.07, 42.2], [3.8, 6.92, 42.2], [3.8, 5.76, 40.6], [5.44, 9.23, 40.6], [5.44, 8.07, 39.01], [3.8, 6.92, 39.01], [3.8, 5.76, 37.42], [5.44, 9.23, 37.42], [5.44, 8.07, 35.83], [3.8, 6.92, 35.83], [3.8, 5.76, 34.23], [5.44, 9.23, 34.23], [5.44, 8.06, 32.63], [3.8, 6.93, 32.65], [3.8, 5.78, 31.07], [5.44, 9.2, 31.01], [5.45, 8.01, 29.37], [3.8, 6.91, 29.45], [3.76, 5.68, 27.92], [5.43, 0.13, 27.81]], "relaxed_positions_A": [[0.5, 8.7, 7.66], [3.54, 0.6, 7.33], [6.44, 1.49, 7.37], [4.96, 5.6, 8.85], [1.75, 5.44, 8.77], [3.47, 8.62, 8.51], [6.42, 2.38, 8.87], [1.38, 3.34, 9.01], [2.17, 7.41, 8.05], [4.99, 3.45, 8.9], [5.07, 7.75, 8.56], [6.35, 1.23, 10.25], [3.14, 0.17, 10.06], [3.24, 3.16, 10.46], [0.04, 8.08, 10.52], [0.1, 5.69, 10.69], [3.3, 6.02, 10.65], [1.7, 1.15, 11.94], [4.73, 1.18, 12.01], [0.03, 4.61, 12.09], [3.27, 6.99, 12.12], [4.72, 8.01, 12.17], [5.08, 3.62, 12.02], [1.79, 7.99, 12.16], [1.45, 3.54, 12.09], [3.27, 5.9, 13.53], [0.0, 5.65, 13.53], [0.0, 8.08, 13.71], [3.27, 3.46, 13.71], [3.27, 1.03, 13.89], [0.0, 1.28, 13.89], [4.9, 5.77, 15.34], [1.63, 5.77, 15.34], [3.27, 0.0, 15.34], [0.0, 2.31, 15.34], [1.45, 3.34, 15.34], [1.81, 8.21, 15.34], [5.08, 3.34, 15.34], [4.72, 8.21, 15.34], [0.0, 1.28, 16.8], [3.27, 1.03, 16.8], [3.27, 3.46, 16.98], [0.0, 8.08, 16.98], [0.0, 5.65, 17.16], [3.27, 5.9, 17.16], [1.63, 1.16, 18.61], [4.9, 1.16, 18.61], [0.0, 4.62, 18.61], [3.27, 6.93, 18.61], [4.72, 7.96, 18.61], [5.08, 3.59, 18.61], [1.81, 7.96, 18.61], [1.45, 3.59, 18.61], [3.27, 5.9, 20.06], [0.0, 5.65, 20.06], [0.0, 8.08, 20.24], [3.27, 3.46, 20.24], [3.27, 1.03, 20.42], [0.0, 1.28, 20.42], [4.75, 5.68, 21.81], [1.81, 5.6, 21.82], [3.3, 9.2, 21.84], [6.51, 2.19, 21.95], [1.46, 3.16, 21.95], [1.9, 8.12, 21.78], [5.07, 3.24, 21.97], [4.76, 8.24, 21.63], [6.46, 1.05, 23.32], [3.32, 0.91, 23.37], [3.17, 3.1, 23.74], [0.03, 7.98, 23.45], [-0.01, 5.58, 23.26], [2.27, 5.11, 24.31], [2.65, 0.62, 25.48], [5.83, 0.73, 25.45], [6.47, 4.85, 24.88], [3.14, 6.53, 24.99], [4.4, 7.15, 23.97], [4.7, 4.67, 25.07], [1.93, 7.79, 24.84], [0.47, 3.22, 24.93], [3.73, 6.59, 26.74], [0.45, 6.0, 26.31], [3.97, 2.88, 26.5], [2.19, 3.25, 48.24], [0.55, 2.32, 48.69], [0.55, 1.17, 47.01], [2.18, 4.68, 47.0], [2.19, 3.47, 45.4], [0.55, 2.33, 45.4], [0.55, 1.17, 43.81], [2.18, 4.64, 43.81], [2.18, 3.48, 42.22], [0.55, 2.33, 42.22], [0.55, 1.17, 40.63], [2.18, 4.64, 40.63], [2.18, 3.48, 39.03], [0.55, 2.33, 39.03], [0.55, 1.17, 37.44], [2.18, 4.64, 37.44], [2.18, 3.48, 35.85], [0.55, 2.33, 35.85], [0.55, 1.17, 34.25], [2.18, 4.64, 34.25], [2.18, 3.48, 32.66], [0.55, 2.33, 32.66], [0.55, 1.14, 31.07], [2.18, 4.67, 31.09], [2.2, 3.5, 29.55], [0.55, 2.43, 29.55], [0.55, 1.07, 28.25], [2.22, 4.47, 27.87], [2.19, 7.87, 48.24], [0.55, 6.94, 48.69], [0.55, 5.79, 47.01], [2.18, 0.06, 47.0], [2.19, 8.09, 45.4], [0.55, 6.94, 45.4], [0.55, 5.79, 43.81], [2.18, 9.26, 43.81], [2.18, 8.1, 42.22], [0.55, 6.95, 42.22], [0.55, 5.79, 40.63], [2.18, 9.26, 40.63], [2.18, 8.1, 39.03], [0.55, 6.95, 39.03], [0.55, 5.79, 37.44], [2.18, 9.26, 37.44], [2.18, 8.1, 35.85], [0.55, 6.95, 35.85], [0.55, 5.79, 34.25], [2.18, 9.26, 34.25], [2.18, 8.09, 32.65], [0.55, 6.95, 32.64], [0.55, 5.81, 31.02], [2.18, 9.23, 31.02], [2.18, 8.05, 29.38], [0.55, 6.89, 29.3], [0.53, 5.51, 27.68], [2.22, 0.19, 27.87], [5.45, 3.25, 48.24], [3.82, 2.32, 48.69], [3.82, 1.17, 47.01], [5.45, 4.68, 47.0], [5.45, 3.47, 45.4], [3.82, 2.33, 45.4], [3.82, 1.17, 43.81], [5.45, 4.64, 43.81], [5.45, 3.48, 42.22], [3.82, 2.33, 42.22], [3.82, 1.17, 40.63], [5.45, 4.64, 40.63], [5.45, 3.48, 39.03], [3.82, 2.33, 39.03], [3.82, 1.17, 37.44], [5.45, 4.64, 37.44], [5.45, 3.48, 35.85], [3.82, 2.33, 35.85], [3.82, 1.17, 34.25], [5.45, 4.64, 34.25], [5.45, 3.48, 32.67], [3.82, 2.32, 32.67], [3.81, 1.13, 31.09], [5.45, 4.68, 31.11], [5.42, 3.5, 29.59], [3.82, 2.38, 29.6], [3.84, 1.24, 28.09], [5.38, 4.51, 27.97], [5.45, 7.87, 48.24], [3.82, 6.94, 48.69], [3.82, 5.79, 47.01], [5.45, 0.06, 47.0], [5.45, 8.09, 45.4], [3.82, 6.94, 45.4], [3.82, 5.79, 43.81], [5.45, 9.26, 43.81], [5.45, 8.1, 42.22], [3.82, 6.95, 42.22], [3.82, 5.79, 40.63], [5.45, 9.26, 40.63], [5.45, 8.1, 39.03], [3.82, 6.95, 39.03], [3.82, 5.79, 37.44], [5.45, 9.26, 37.44], [5.45, 8.1, 35.85], [3.82, 6.95, 35.85], [3.82, 5.79, 34.25], [5.45, 9.26, 34.25], [5.45, 8.09, 32.64], [3.82, 6.96, 32.66], [3.82, 5.81, 31.08], [5.45, 9.23, 31.01], [5.47, 8.04, 29.37], [3.82, 6.93, 29.44], [3.77, 5.72, 27.88], [5.45, 0.16, 27.81]], "largest_force_eV_per_A": 0.065}, "notes_on_the_results": {"warnings": ["Ag₂MoO₄'s bare levels, and so the dipole, are those of its partly filled plane, and may be far from a real surface's. So may the line-up, where the crystals hardly bond.", "The joined cell has rearranged, moving an atom of O in Ag₂MoO₄ by 1.5 Å, and another search could end elsewhere.", "The crystals have begun to react or mix, and the values include that. These atoms have lost at least half of their shortest bonds to their own crystal, and are bonded to the other: 2 Ag of Ag₂MoO₄ (from O to P) and 1 Ag of Ag₂MoO₄ (from O to B).", "Alone, the slab of Ag₂MoO₄ has rearranged, moving an atom of O by 1.3 Å. Its bare levels are that slab's, and the work is measured against it."]}, "run_times": ["structure search with the learned potential PET-MAD and D3 (196 atoms): 553 s on 16 vCPUs (Intel Xeon).", "r²SCAN+rVV10 potentials and edges of a bulk crystal in our DFT code, 2 runs (2 to 14 atoms): 6 to 8 s each on 16 vCPUs (Intel Xeon).", "HSE06 band edges of a bulk crystal in our DFT code, 2 runs (2 to 14 atoms): 7 to 13 s each on 16 vCPUs (AMD EPYC, Intel Xeon).", "r²SCAN+rVV10 relaxation of a slab in our DFT code, 3 runs (84 to 196 atoms): 81 to 848 s each on 16 vCPUs (AMD EPYC, Intel Xeon).", "r²SCAN+rVV10 single point of a slab in our DFT code, 3 runs (84 to 196 atoms): 34 to 553 s each on 16 vCPUs (AMD EPYC, Intel Xeon)."]}